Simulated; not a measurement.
{"formula": "Fr2LiGdBr6", "space_group": "Fm-3m", "property": "magnetic ground state among collinear orders", "method": {"name": "r²SCAN+rVV10", "program": "dft", "known_error": "On compounds whose moments are Gd's in our tests, it told rightly whether a magnet has a net moment or is an antiferromagnet in 74 of 88, and gave a net moment to 14 of the 68 antiferromagnets."}, "notes": ["The moments are spins alone, and a site's is that within a sphere whose radius is about 0.4 of its atom's shortest bond.", "The values with spin–orbit coupling rest on a further run, with no atom moved and the spins started along c. All the others leave it out.", "Nearly all the compounds of Fr from which the hull is built are copies of like elements' compounds, so a missing competing phase is likelier than usual.", "The gap of a halide in r²SCAN+rVV10 is typically 25 to 35% too narrow, by our tests.", "With spin–orbit coupling a gap in r²SCAN+rVV10 is usually too narrow, so it needn't be nearer the real one than the gap without."], "caution": "Some of these results are doubtful; see the notes after them.", "values": {"magnetic_order": "ferromagnetic", "kind_of_order_is_decided_in_this_method": false, "net_moment_μB_per_formula_unit": 7.0, "magnetisation_T": 0.24, "site_moments_μB": {"Gd": 6.97}, "with_spin_orbit": {"sizes_of_spin_moments_μB": {"Gd": 6.94}, "net_spin_moment_μB_per_formula_unit": 6.97}, "without_it_on_the_same_k_points": {"sizes_of_spin_moments_μB": {"Gd": 6.97}, "net_spin_moment_μB_per_formula_unit": 7.0}, "list_of_orders": [{"order": "spins opposed in 2/3 of the Gd–Gd pairs at 7.82 Å", "energy_meV_per_magnetic_atom": -0.1}, {"order": "spins opposed in half of the Gd–Gd pairs at 7.82 Å", "energy_meV_per_magnetic_atom": -0.1}, {"order": "parallel spins", "energy_meV_per_magnetic_atom": 0}]}, "structure": {"cell": {"a": 11.064}, "sites": [["Fr", "8c", 0.25, 0.25, 0.25], ["Li", "4a", 0, 0, 0], ["Gd", "4b", 0.5, 0.5, 0.5], ["Br", "24e", 0.2465, 0, 0]], "relaxed_in": "r²SCAN+rVV10", "starting_structure": "a guess, made by putting other elements into another crystal's structure, with its cell estimated from like compounds, by learned potentials and a fit to DFT's volumes"}, "ground_state": {"method": "r²SCAN+rVV10", "program": "dft", "energy_above_hull_meV_per_atom": 0}, "notes_on_the_results": {"notes": ["By their coarse meshes of k-points, the list's energies can be several meV off.", "The magnetic order is undecided, since the lowest states are too close to rank with confidence. One of them has opposed spins and no net moment, and the values are for another. The spins lie 7.8 Å or more apart and hardly couple, so they would be paramagnetic at all but the lowest temperatures.", "No state is clearly lower than this one, of those found from three collinear starts. The list's distances and energies, per Gd, are from rougher runs with fewer k-points, on the structure relaxed from parallel spins. With the full k-points, and relaxed only where that promised a gain, the best other state lies 0.1 meV per Gd lower. That is so slight that parallel spins are shown by convention."]}}